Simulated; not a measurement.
{"property": "nucleation of a metal on a surface: a small cluster, flat against heaped", "metal": "Sb", "atoms": 4, "substrate": "bare TiC(100)", "series": ["Sb clusters on bare TiC(100), by the number of atoms", "Clusters of 4 atoms on bare TiC(100), by the metal", "Clusters of 4 Sb atoms, by the substrate"], "slab": "The slab was cut from the bulk crystal, with 4 atomic layers. The lowest 2 are held at the bulk's places. Its cell has 104 atoms. ", "method": "Plane-wave PAW DFT, with a dipole correction, a 3×3 k-mesh and 0.15 eV of Gaussian smearing, from which the energies are extrapolated to none. r²SCAN+rVV10 (cutoff 450 eV) chose the structures. RPBE (420 eV) and PBEsol (420 eV) relaxed those again wherever they give a value, with no wider search. All are on r²SCAN+rVV10's lattice. In the DFT code each final energy had a search for lower electronic states with collinear spins, which doesn't try every magnetic order. There is no spin–orbit, zero-point or thermal term, and no vibrations were calculated. The free atom is in each method's lowest state, which needn't be the real atom's.", "search": "The learned potentials PET-MAD-S v1.6.0 and PET-OMat-S v1.0.0 (with D3) and a third one relaxed 450 random, grown and altered starts, and any that split or came within 4.3 Å of its periodic image was dropped. r²SCAN+rVV10 at 450 eV on a 2×2 k-mesh shifted off Γ began to relax 13 of their low structures, and went on with 4, of which 2 had the full settings. A potential also chose some of the relaxations' steps, but every structure here ends on DFT's own forces (at most 0.06 eV/Å, or 0.08 in the other relaxed methods).", "definitions": "A cluster is heaped if an atom sits on top of others, or stands over 1.2 Å above one and clearly further from the slab, so an upright one counts. Any other is called flat, and can be tilted, puckered or even three-dimensional. Either may be a saddle. One under which a bond of the slab has parted counts apart, as reacted. Reactions, alloying and defects weren't searched for. But for their difference, the energies are of the lower of flat and heaped, and a positive binding is a gain.", "known_errors": "This method missed our own marks against measurements. In r²SCAN+rVV10, dimers' binding on metals had a median error of 47% (0.09 eV; always guessing the measured median gives 34%), too strong in 6 of 14, with the right sign in 10 of 11 changes over 0.1 eV. Lone atoms' binding, nearly all on metals, had a median error of 26% (0.53 eV; always guessing the measured median gives 15%), too strong in 21 of 26, with the right sign in 48 of 62 changes over 0.1 eV. Whether the flat cluster of six is the lower gave the observed wetting in 50 of 59 pairs, and wrongly said 'wets' in 9 and 'does not wet' in 0, while guessing that metals alone are wetted gets 50. No nitride, silica or passivated face was among these. A search of twice the effort from another seed, on 25 random pairs of this sort, ended over 0.1 eV lower for 8 of 129 structures and as much higher for 1 (by at most 1.2 eV, or 11% of that one's binding against free atoms). It found 6 forms that the first hadn't, and missed 3. With a denser mesh (and a metal one layer thicker) or a wider sheet, the binding per atom of 12 clusters of four against free atoms moved by at most 0.09 eV (2%). Heaped less flat moved by at most 0.11 eV (10% of its mean size), but for one case whose new search missed the lowest heap, by 2.0 eV.", "energies_eV": {"heaped less flat, for the whole cluster (positive if flat is lower)": {"r²SCAN+rVV10": 1.38, "RPBE": 1.06, "PBEsol": 1.39}, "binding per atom, against lone adatoms": {"r²SCAN+rVV10": 0.58, "RPBE": 0.54, "PBEsol": 0.57}, "binding of the last atom, against a lone adatom": {"r²SCAN+rVV10": 0.74, "RPBE": 0.69, "PBEsol": 0.77}, "binding per atom, against free atoms": {"r²SCAN+rVV10": 3.29, "RPBE": 2.56, "PBEsol": 3.6}, "binding against two clusters, of 2 and 2 atoms": {"r²SCAN+rVV10": 0.12, "RPBE": 0.12, "PBEsol": 0.22}}, "agreement_on_the_sign": {"heaped less flat, for the whole cluster (positive if flat is lower)": "all 3 methods agree", "binding per atom, against lone adatoms": "all 3 methods agree"}, "structures_in_r²SCAN+rVV10": {"surface_cell_ang": [[11.02, 0.0], [0.0, 11.02]], "flat": {"shape": "a line", "raised_atoms": 0, "distances_between_neighbours_ang": [2.91, 2.91, 3.32], "each_atom's_nearest_in_the_slab_ang": ["C 2.14", "C 2.15", "C 2.15", "C 2.14"], "heights_over_the_clean_slab's_highest_atom_but_H_ang": [2.1, 2.14, 2.14, 2.1], "largest_move_of_a_slab_atom_but_H_ang": 0.07, "bader_charge_e": 0.55, "atoms'_Hirshfeld_moments_muB": [0.0, 0.0, 0.0, 0.0], "moment_of_the_cell_muB": 0.0, "work_function_eV": 4.13, "binding_within_the_cluster_lifted_off_and_frozen_eV": 4.34, "binding_of_that_frozen_cluster_to_the_slab_eV": 8.83, "distance_to_its_periodic_image_ang": 6.1, "atoms_from_its_middle_ang": ["Sb 3.79 -2.54 -0.02", "Sb 1.37 -0.93 0.02", "Sb -1.37 0.93 0.02", "Sb -3.79 2.54 -0.02"], "nearest_slab_atoms_ang": ["C -3.82 2.55 -2.16", "C 3.82 -2.55 -2.16", "C 1.27 -0.85 -2.12", "C -1.27 0.85 -2.12", "Ti 1.67 -3.02 -2.20", "Ti -1.67 3.02 -2.20", "Ti 3.43 -0.38 -2.20", "Ti -3.43 0.38 -2.20", "Ti -5.96 2.12 -2.23", "Ti 5.96 -2.12 -2.23", "Ti 4.24 -4.70 -2.22", "Ti -4.24 4.70 -2.22", "Ti -0.88 -1.33 -2.20", "Ti 0.88 1.33 -2.20"]}, "heaped": {"shape": "three-dimensional", "raised_atoms": 1, "distances_between_neighbours_ang": [2.81, 2.84, 2.9, 3.1], "each_atom's_nearest_in_the_slab_ang": ["Ti 3.53", "C 2.16", "C 2.20", "C 2.20"], "heights_over_the_clean_slab's_highest_atom_but_H_ang": [3.48, 2.17, 2.12, 2.2], "largest_move_of_a_slab_atom_but_H_ang": 0.1, "bader_charge_e": 0.52, "atoms'_Hirshfeld_moments_muB": [0.0, 0.0, 0.0, 0.0], "moment_of_the_cell_muB": 0.0, "work_function_eV": 4.17, "binding_within_the_cluster_lifted_off_and_frozen_eV": 6.06, "binding_of_that_frozen_cluster_to_the_slab_eV": 5.72, "distance_to_its_periodic_image_ang": 6.0, "atoms_from_its_middle_ang": ["Sb -0.39 -0.29 0.99", "Sb -0.81 2.26 -0.32", "Sb -0.70 -2.74 -0.37", "Sb 1.90 0.76 -0.29"], "nearest_slab_atoms_ang": ["C -1.04 1.96 -2.45", "C 1.52 0.26 -2.40", "C -0.18 -2.29 -2.47", "Ti -2.37 -2.71 -2.59", "Ti 3.69 0.70 -2.62", "Ti 1.13 2.45 -2.60", "Ti 0.27 -4.44 -2.61", "Ti -1.47 4.13 -2.62", "C -1.89 -4.84 -2.51", "Ti -0.66 -0.18 -2.52", "C 3.23 2.84 -2.51", "Ti -3.20 1.54 -2.60"]}}, "lone_adatom": {"binding_against_the_free_atom_eV": {"r²SCAN+rVV10": 2.71, "RPBE": 2.02, "PBEsol": 3.04}, "in_r²SCAN+rVV10": {"each_atom's_nearest_in_the_slab_ang": ["C 2.34, C 2.34, Ti 2.66, Ti 2.66"], "heights_over_the_clean_slab's_highest_atom_but_H_ang": [1.95], "largest_move_of_a_slab_atom_but_H_ang": 0.16, "bader_charge_e": 0.28, "atoms'_Hirshfeld_moments_muB": [0.0], "moment_of_the_cell_muB": 0.0, "work_function_eV": 4.36}}, "free_atom's_unpaired_electrons": {"r²SCAN+rVV10": 3.0, "RPBE": 3.0, "PBEsol": 3.0}, "clean_slab_in_r²SCAN+rVV10": {"work_function_eV": 4.5}, "other_runs": "Those of the lone adatom, the clean slab and the other references are in this pair's record of two atoms, and each smaller cluster's in its own.", "run_times": ["relaxations with a learned potential, and not DFT, 5 runs (108 atoms): 1 to 10 s each on one shared H100.", "search for a cluster's structures on the learned potential PET-MAD-S v1.6.0 (108 atoms): 410 s on 8 vCPUs (AMD EPYC).", "search for a cluster's structures on the learned potential PET-OMat-S v1.0.0 (108 atoms): 342 s on 8 vCPUs (AMD EPYC).", "r²SCAN+rVV10 points of a first look at a cluster, in the DFT code, 8 runs (108 atoms): 10 to 13 s each on one H100.", "r²SCAN+rVV10 points of a first look at a cluster (first steps chosen on PET-MAD-S v1.6.0, corrected to them), in the DFT code, 2 runs (108 atoms): 18 to 19 s each on one H100.", "r²SCAN+rVV10 points of a first look at a cluster (first steps chosen on PET-OMat-S v1.0.0, corrected to them), in the DFT code, 3 runs (108 atoms): 15 to 17 s each on one H100.", "r²SCAN+rVV10 points that relax a cluster, with the search for lower states, in the DFT code, 2 runs (108 atoms): 31 to 32 s each on one H100.", "RPBE points that relax a cluster, with the search for lower states, in the DFT code, 2 runs (108 atoms): 23 to 39 s each on one H100.", "PBEsol points that relax a cluster, with the search for lower states, in the DFT code, 2 runs (108 atoms): 22 to 34 s each on one H100.", "r²SCAN+rVV10 single points of a cluster lifted off its slab, with the search for lower states, in the DFT code, 2 runs (4 atoms): 13 to 14 s each on one H100."]}